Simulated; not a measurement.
{"reaction": "AlH(CH3)2 + PH3 → Al(CH3)2(PH2) + H2", "what": "Protolysis in the gas: the PH2 of PH3 takes the place of H on Al, and that leaves with its H.", "about": "One reaction of two uncharged molecules in the gas. The first is a precursor for atomic layer or chemical vapour deposition, a fragment of one or the product of its earlier exchanges, and the other a co-reactant, etchant, by-product or radical that it may meet. Such reactions run where doses overlap, and are only analogues of those on a surface. The reaction was listed by rule, so the same pair may react faster in another way, and its molecules may never have been made. Each is taken as a monomer, though some, such as BH3 and many of Al's, dimerise. Formulas show which atoms are joined, and no multiple bonds.", "method": {"program": "PySCF 2.15.1, in Gaussian basis sets with density fitting. Elements beyond Kr have scalar-relativistic core potentials, and lighter ones no relativity.", "search": "The learned potential OrbMol-v2 searched each molecule's shapes, conformers and spins. It sought the path from random guesses with the bonds half made, and by drawing the free molecules together, and followed each saddle down on both sides. Isomers of one complex are taken to interconvert freely.", "structures": "The lowest few forms of each molecule and the lowest path's saddles were relaxed in ωB97X-D3(BJ), in def2-TZVP with def2-SVP on C and H. So were that path's intermediates, and the reactants' complex and the deepest one where the potential binds them by over 34 kJ/mol, in one whole spin. That functional also gave the harmonic vibrations (by finite differences), the dipoles, the Mayer bond orders and the Hirshfeld charges, whose free atoms are spherical, spin-restricted Hartree–Fock ones.", "energies": "Single points on those structures in def2-TZVPD, with no counterpoise correction. ωB97M-V is the main method, and each molecule has the spin that is lowest in it. Open shells are unrestricted, and so is a singlet saddle, pair's complex or molecule with a partly filled d shell, where ωB97X-D3(BJ) finds that lower. Those states were tested for stability only in that functional, from which the others start. The d⁰ molecules of Cr, Ru and Os were tested too, unless a doubt says otherwise, but are taken as open shells only where all four functionals prefer that by 8 kJ/mol or more, since exact exchange favours it. Other singlet molecules are restricted and untested. r²SCAN has no exact exchange, and usually puts barriers too low. Spin–orbit coupling is left out, but for the levels of free O, OH and halogen atoms, which are from separate first-order PBE0 runs in our DFT code.", "CCSD(T)": "On restricted Hartree–Fock orbitals with a frozen core, in def2-TZVPP, plus MP2's change on going to def2-QZVPP. It isn't extrapolated to a complete basis. Transition metals' outer s and p shells, and the d shells of Ga to Br and In to I, are correlated in these valence bases with no counterpoise correction, which overbinds their saddles and complexes (by up to 26 kJ/mol, or 39%, in a few tests in MP2).", "thermal_terms": "Ideal gases at 1 bar, of rigid rotors with unscaled harmonic vibrations, each in one conformer. The entropy of modes under about 100 cm⁻¹ is damped by Grimme's formula. All the methods share these terms.", "rates": "Transition-state theory from the free reactants over each saddle, with Eckart's tunnelling. That is in series with their meeting, as hard spheres 5 Å across, and with the products' parting, by detailed balance with such a meeting (or for a single product, with its falling apart at kT/h). They're forward rates, in the limit of high pressure, with any complex in a steady state. An error of 10 kJ/mol changes one eightfold at 300 °C. The shared entropies' error can be tenfold too, and isn't in the spread."}, "known_errors": ["Against measurements on small molecules, ωB97M-V missed three of our five marks. Its reaction enthalpies are off by 7 kJ/mol on average (8%) in 27 cases with no transition metal, which passed, and by 20 (24%) in 14 with one, which missed. Its 16 rates of abstraction are off threefold on average, which passed. Its 12 other rates are off twentyfold, and their changes between like cases by 106%, which missed. The worst are its only two of transition metals: Ti(NMe2)4 with NH3 is ten million times too slow, for no known reason, and Fe(CO)4 with H2, which changes spin, 20,000 times too fast. Its 20 activation energies are off by 7 kJ/mol (42%), which missed. In that order CCSD(T), which lacks that Ti case, is off by 6%, 16%, elevenfold, eightfold and 21%. Four more cases have no calculated rate. Nearly all the rates are of silanes and germanes, and none is of Mo, W, Ru, Rh or Ir, nor of an exchange between centres, a silylation, an addition to an oxo or a transfer of O.", "In 47 random cases with a rate, most of them small, a separate search from other random starts gave one over ten times higher in 1 (2%), by 300,000 times, and over ten times lower in 2.", "DFT refines only the potential's lowest saddle for a stage, unless that fails. "], "molecules": {"AlH(CH3)2": {"spin": "singlet", "reacting_bonds": ["Al–H 1.59 Å, order 0.94"], "charges_e": ["Al +0.55"], "dipole_D": 0.75, "symmetry_number": 2}, "PH3": {"spin": "singlet", "reacting_bonds": ["H–P 1.42 Å, order 0.98"], "dipole_D": 0.72, "symmetry_number": 3}, "Al(CH3)2(PH2)": {"spin": "singlet", "reacting_bonds": ["Al–P 2.32 Å, order 1.06"], "charges_e": ["Al +0.52"], "dipole_D": 1.58, "symmetry_number": 1}, "H2": {"spin": "singlet", "reacting_bonds": ["H–H 0.76 Å, order 1.00"], "dipole_D": 0.0, "symmetry_number": 2}}, "reaction_enthalpy_at_298_K_kJ_mol": {"ωB97M-V": -33.1, "PW6B95-D3(BJ)": -38.6, "PBE0-D3(BJ)": -42.5, "r²SCAN-D4": -44.4, "CCSD(T)": -37.4, "range": "11.3 kJ/mol, 29% of their mean size", "signs": "agree"}, "of_which_zero_point_kJ_mol": -7.7, "reaction_entropy_at_298_K_J_mol_K": -19.4, "ωB97M-V_reaction_free_energy_at_1_bar_kJ_mol": {"100 °C": -25.9, "200 °C": -24.4, "300 °C": -23.2, "400 °C": -22.3}, "paths": [{"whole_spin": "singlet", "tries": 192, "path": "The lowest found. A lower one may exist.", "stages": [{"saddle_between": "the reactants' complex and the products' complex, by descents in DFT", "imaginary_mode_cm-1": "1150i", "enthalpy_over_the_free_reactants_at_298_K_kJ_mol": {"ωB97M-V": 67.6, "PW6B95-D3(BJ)": 52.9, "PBE0-D3(BJ)": 37.8, "r²SCAN-D4": 31.5, "CCSD(T)": 67.5, "range": "36.1 kJ/mol, 70% of their mean size", "signs": "agree"}, "of_which_zero_point_kJ_mol": 4.1, "entropy_at_298_K_J_mol_K": -155.6, "parting": ["Al–H 1.72 Å, order 0.54", "H–P 1.77 Å, order 0.41"], "forming": ["Al–P 2.49 Å, order 0.59", "H–H 1.13 Å, order 0.30"], "other_bonds_between_the_two": ["Al–H 1.74 Å, order 0.26"], "charge_on_the_first_reactants_atoms_e": 0.0, "structure_Å": "Al 0.00 0.00 0.00; C 1.38 -0.83 -1.09; H 2.39 -0.51 -0.78; H 1.26 -0.57 -2.15; H 1.35 -1.93 -1.01; C -0.54 1.86 0.22; H -1.42 1.95 0.88; H 0.26 2.47 0.67; H -0.80 2.31 -0.75; H -0.16 -0.84 1.49; P -2.10 -1.22 -0.58; H -3.10 -1.01 0.40; H -1.03 -1.14 0.83; H -1.95 -2.61 -0.38"}], "lowest_complexes_found": [{"what": "the reactants' complex", "enthalpy_over_the_free_reactants_at_298_K_kJ_mol": {"ωB97M-V": -42.0, "PW6B95-D3(BJ)": -47.2, "PBE0-D3(BJ)": -53.2, "r²SCAN-D4": -51.0, "range": "11.2 kJ/mol, 23% of their mean size", "signs": "agree"}, "entropy_at_298_K_J_mol_K": -139.2, "parting": ["Al–H 1.61 Å, order 0.94", "H–P 1.41 Å, order 0.96"], "forming": ["Al–P 2.54 Å, order 0.42", "H–H 3.64 Å, order 0.00"], "charge_on_the_first_reactants_atoms_e": -0.28}]}], "rates": {"°C": [100, 200, 300, 400], "log10_rate_constant_cm3_per_molecule_and_s": {"ωB97M-V": [-23.6, -21.5, -20.1, -19.0], "PW6B95-D3(BJ)": [-21.5, -19.9, -18.7, -17.9], "PBE0-D3(BJ)": [-19.4, -18.2, -17.4, -16.7], "r²SCAN-D4": [-18.5, -17.5, -16.8, -16.2], "CCSD(T)": [-23.5, -21.5, -20.1, -19.0], "range": [5.1, 4.0, 3.3, 2.8]}, "ωB97M-V_log10_chance_per_collision": [-14.2, -12.2, -10.8, -9.8], "ωB97M-V_limited_at_300_°C_by": "a saddle", "ωB97M-V_tunnelling_factor_at_the_highest_saddle": [2.6, 1.8, 1.5, 1.3]}, "run_times": ["search over shapes, conformers and spins, with the learned potential OrbMol-v2, 4 runs (2 to 12 atoms): 12 to 27 s each on 4 vCPUs (AMD EPYC, Intel Xeon).", "ωB97X-D3(BJ) relaxations and vibrations, and single points in four functionals, in PySCF, 4 runs (2 to 12 atoms): 8 to 424 s each on 4 vCPUs (AMD EPYC, Intel Xeon).", "search for a reaction's path, with the learned potential OrbMol-v2, 2 runs (14 atoms): 373 to 659 s each on 16 vCPUs (AMD EPYC).", "ωB97X-D3(BJ) saddle search and vibrations, and single points in four functionals, in PySCF (14 atoms): 657 s on 8 vCPUs (AMD EPYC).", "ωB97X-D3(BJ) relaxation of a complex, its vibrations, and single points in four functionals, in PySCF (14 atoms): 259 s on 8 vCPUs (AMD EPYC).", "CCSD(T) in a triple-zeta basis, and MP2 in that and a quadruple-zeta one, in PySCF, 2 runs (12 to 14 atoms): 214 to 325 s each on 8 vCPUs (AMD EPYC).", "CCSD(T) in a triple-zeta basis, and MP2 in that and a quadruple-zeta one, in PySCF, 3 runs (2 to 10 atoms): 4 to 158 s each on 4 vCPUs (AMD EPYC)."]}